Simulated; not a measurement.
{"material": "Pmc2₁ AlInN₂(010) [wurtzite (10-10)] on I4₁/a SrWO₄(101)", "family": "junctions of semiconductors and insulators", "design": {"substrate": "SrWO4", "film": "AlInN2", "fit": 1}, "method": "One abrupt interface between two stoichiometric slabs in vacuum, at 0 K, with the film strained to the substrate. Indices are on the axes of each space group's standard setting. Each crystal was relaxed beforehand in r²SCAN+rVV10 in VASP. The learned potential PET-MAD ranked its faces and endings, and with D3 chose the arrangement, and but for magnetic metals and some other magnets set the film's thinning and inner displacements and each slab's far face, which DFT holds as they are. r²SCAN+rVV10 in our DFT code (PAW, 480 eV, dipole correction) relaxed up to 6 Å on each side of the interface, and the same atoms of each slab alone, for up to three pairs of endings. The values are those of the pair with the highest work of separation less the cost of its two cuts, which is the potential's less what the bare slabs gain in DFT. Band edges are those of the unstrained bulk crystals in HSE06, plus any spin–orbit shift from r²SCAN in VASP, lined up by the atoms' potentials in each slab's middle, and followed to the interface along any field there.", "check_against_measurements": {"summary": "The valence offsets were compared with published measurements on 103 pairs, whatever face was measured, and the conduction offsets on 40, many of them derived from measured gaps. They were 0.91 and 0.93 eV off (root mean square). Half of the valence offsets were within 0.38 eV, but 19 missed by over 1 eV, and the worst by 3.9 eV. Sorted afterwards, those with a face that is said to be made neutral by a partly filled plane, or with a warning of a field, did no better than predicting no change, and those with a gap of over 6 eV were about 1.2 eV off. The work and the dipole are unchecked. About a fifth of the library was added after this comparison: most of its magnets, ordered alloys and semimetals, every crystal of over 24 atoms, and those with Pr, Nd or a noble gas.", "properties": {"valence offset": {"bar": "missed, with a mean error in a change of 0.92 eV, against a bar of 0.35 and 1.76 for predicting no change", "least_change_taken_as_resolved": "0.95 eV"}, "conduction offset": {"bar": "missed, with a mean error in a change of 0.70 eV, against a bar of 0.35 and 1.42 for predicting no change", "least_change_taken_as_resolved": "0.95 eV"}}}, "known_limit": "Our DFT code often warns that a k-mesh, which is shifted off Γ, lacks the crystal's symmetry. For 107 bulk crystals with that warning, the HSE06 gaps were within 0.1 eV of VASP's. Its effect on the slabs is untested.", "warnings": ["Under this face, AlInN₂'s ordered cell has planes with unlike shares of In and Al, where a random alloy's are alike. So its bare levels and the values belong to this ordering and ending, and needn't be the alloy's.", "AlInN₂ is a small ordered cell, which stands for a crystal whose mixed atoms are usually disordered. Its gap and band edges may differ from a random one's by a few tenths of an eV.", "Nothing tests how far the two crystals would react in time, or whether this interface could be grown. Other faces, endings or oxygen contents can give very different values."], "caution": "Some of these results are doubtful; see the notes after them.", "substrate": {"formula": "SrWO4", "space_group": "I4_1/a", "lattice_lengths_A": [5.406, 5.406, 11.843], "face": "(101)", "cells_in_the_ending": 1, "outer_planes_before_relaxing": "SrO, O at 0.5 Å, O at 0.9 Å, WO at 1.4 Å", "on_the_relaxed_bare_face": "each element's outermost atom lies at a depth of 0.0 Å for O, 0.3 Å for Sr and 1.2 Å for W", "hse06_gap_eV": 5.95, "r2scan_rvv10_gap_without_spin_orbit_coupling_eV": 4.91, "spin_orbit_coupling_included": true, "bare_ionisation_energy_eV": 6.68, "bare_electron_affinity_eV": 0.73}, "film": {"formula": "AlInN2", "space_group": "Pmc2_1", "lattice_lengths_A": [3.288, 5.762, 5.368], "face": "(010)", "cells_in_the_ending": 1, "outer_planes_before_relaxing": "InN, AlN at 1.0 Å, AlN at 2.7 Å", "on_the_relaxed_bare_face": "each element's outermost atom lies at a depth of 0.0 Å for N, 0.1 Å for In and 0.8 Å for Al", "note": "The lattice lengths are the unstrained crystal's, and the bare levels the strained film's.", "hse06_gap_eV": 2.51, "r2scan_rvv10_gap_without_spin_orbit_coupling_eV": 1.75, "spin_orbit_coupling_included": true, "bare_ionisation_energy_eV": 6.06, "bare_electron_affinity_eV": 3.55}, "fit": "4 cells of AlInN₂(010) on 2 of SrWO₄(101), with [001] along [010], in 70.4 Å² and 224 atoms; the film is strained by +0.7% and −1.0% in the plane and +0.2% along its normal", "values": {"valence_offset_eV": 2.17, "conduction_offset_eV": -1.26, "work_of_separation_J_per_m2": 0.9, "shortest_distance_across_A": 2.21, "interface_dipole_eV": 1.56, "alignment": "straddling (type I), with the lower conduction edge in AlInN₂ and the higher valence edge in AlInN₂"}, "standard_errors": {}, "definitions": {"valence_offset_eV": "The film's valence edge less the substrate's.", "conduction_offset_eV": "The film's conduction edge less the substrate's.", "work_of_separation_J_per_m2": "The energy to part the interface into two relaxed slabs, with the film still strained.", "shortest_distance_across_A": "The shortest distance between an atom of the substrate and one of the film.", "interface_dipole_eV": "How far joining raises the film's levels against the substrate's, from where a common vacuum level puts them."}, "search": ["the learned potential PET-MAD, with D3's dispersion, relaxed 32 placings, and has a work of separation of 0.86 J/m² for this one", "SrWO₄ ends, before relaxing and in one cell of its face, in SrO, O at 0.5 Å, O at 0.9 Å, WO at 1.4 Å", "AlInN₂ ends, before relaxing and in one cell of its face, in InN, AlN at 1.0 Å, AlN at 2.7 Å", "AlInN₂'s indices are on its ordered cell's axes, and its (010) is the (10-10) face of its parent wurtzite"], "other_endings": [], "bonding": "shortest distance across 2.21 Å (In–O, the film's atom first); contacts within 1.17 times their covalent radii and 0.7 Å of both atoms' shortest: In–O 4.3 per nm² at 2.21–2.31 Å, N–Sr 5.7 per nm² at 2.66–2.99 Å, Al–Sr 2.8 per nm² at 3.12–3.13 Å", "structure": {"cell_A": [[5.406, 0.0, 0.0], [0.0, 13.018, 0.0], [0.0, 0.0, 56.0]], "symbols": "Sr O O O W O O W O O O Sr Sr O O O W O O W O O O Sr Sr O O O W O O W O O O Sr Sr O O O W O O W O O O Sr Sr O O O W O O W O O O Sr Sr O O O W O O W O O O Sr Sr O O O W O O W O O O Sr Sr O O O W O O W O O O Sr In N Al N N Al N In In N Al N N Al N In In N Al N N Al N In In N Al N N Al N In In N Al N N Al N In In N Al N N Al N In In N Al N N Al N In In N Al N N Al N In In N Al N N Al N In In N Al N N Al N In In N Al N N Al N In In N Al N N Al N In In N Al N N Al N In In N Al N N Al N In In N Al N N Al N In In N Al N N Al N In", "substrate_atoms": 96, "positions_from_the_learned_potential_A": [[2.77, 1.38, 7.53], [1.64, 5.99, 7.24], [3.36, 3.72, 7.65], [0.71, 2.72, 8.17], [2.7, 5.18, 8.41], [4.09, 6.29, 8.73], [4.14, 1.23, 9.52], [0.01, 2.46, 9.77], [1.88, 4.8, 9.97], [4.62, 3.89, 10.5], [1.32, 1.89, 10.85], [5.4, 6.25, 10.97], [2.7, 3.59, 12.2], [4.13, 1.47, 12.31], [3.48, 5.98, 12.68], [0.78, 5.08, 13.09], [0.0, 0.9, 13.43], [1.27, 2.12, 13.73], [4.13, 3.49, 14.36], [0.0, 4.71, 14.66], [4.63, 0.53, 15.0], [4.63, 6.14, 15.4], [1.27, 4.14, 15.78], [2.7, 2.02, 15.89], [2.7, 5.83, 17.12], [4.13, 3.72, 17.23], [0.78, 1.71, 17.6], [3.48, 0.82, 18.01], [0.0, 3.14, 18.35], [1.27, 4.36, 18.64], [4.13, 5.74, 19.28], [2.7, 0.45, 19.58], [4.63, 2.77, 19.91], [1.93, 1.88, 20.32], [1.27, 6.38, 20.68], [2.69, 4.26, 20.82], [0.1, 1.57, 22.0], [3.95, 5.92, 22.3], [0.8, 3.94, 22.49], [3.75, 3.11, 23.01], [5.27, 5.25, 23.31], [4.2, 0.11, 23.56], [1.73, 1.39, 24.13], [2.99, 2.58, 24.55], [4.73, 5.05, 25.01], [2.14, 3.96, 25.15], [4.21, 1.94, 25.76], [0.6, 12.97, 25.73], [0.06, 7.89, 7.53], [4.34, 12.5, 7.24], [0.66, 10.23, 7.65], [3.41, 9.23, 8.17], [5.41, 11.69, 8.41], [1.38, 12.8, 8.73], [1.44, 7.74, 9.52], [2.71, 8.97, 9.77], [4.58, 11.31, 9.97], [1.92, 10.4, 10.5], [4.02, 8.4, 10.85], [2.7, 12.76, 10.97], [5.41, 10.1, 12.2], [1.43, 7.98, 12.31], [0.78, 12.49, 12.68], [3.48, 11.59, 13.09], [2.7, 7.41, 13.43], [3.98, 8.63, 13.73], [1.43, 10.0, 14.36], [2.7, 11.22, 14.66], [1.93, 7.03, 15.0], [1.93, 12.65, 15.4], [3.98, 10.64, 15.78], [0.0, 8.53, 15.89], [5.41, 12.34, 17.12], [1.43, 10.23, 17.23], [3.48, 8.22, 17.6], [0.78, 7.33, 18.01], [2.7, 9.65, 18.35], [3.98, 10.87, 18.64], [1.43, 12.24, 19.28], [0.0, 6.96, 19.58], [1.93, 9.28, 19.91], [4.63, 8.38, 20.32], [3.97, 12.9, 20.7], [0.02, 10.77, 20.8], [2.57, 8.08, 22.05], [1.5, 12.5, 22.04], [3.52, 10.5, 22.44], [0.45, 9.32, 23.34], [2.85, 12.02, 23.12], [1.06, 6.55, 23.47], [3.26, 8.44, 24.41], [4.82, 9.21, 24.77], [2.1, 11.52, 24.61], [4.67, 10.76, 25.7], [0.01, 8.03, 25.98], [2.05, 6.43, 25.68], [1.33, 8.03, 48.59], [4.7, 8.03, 48.76], [4.21, 9.65, 47.96], [2.33, 9.65, 47.72], [5.04, 9.65, 46.2], [1.51, 9.66, 45.98], [2.06, 8.03, 45.16], [4.24, 8.03, 45.09], [1.52, 8.03, 43.07], [4.74, 8.02, 42.99], [4.22, 9.65, 42.12], [2.33, 9.66, 41.96], [5.03, 9.66, 40.42], [1.51, 9.65, 40.27], [2.04, 8.02, 39.4], [4.22, 8.03, 39.31], [1.52, 8.03, 37.29], [4.74, 8.02, 37.21], [4.22, 9.65, 36.34], [2.33, 9.66, 36.18], [5.03, 9.66, 34.65], [1.51, 9.65, 34.49], [2.04, 8.02, 33.62], [4.22, 8.03, 33.54], [1.54, 8.06, 31.53], [4.77, 8.04, 31.46], [4.23, 9.67, 30.6], [2.34, 9.66, 30.41], [5.06, 9.68, 28.89], [1.53, 9.65, 28.64], [2.14, 7.98, 27.89], [4.23, 8.02, 27.96], [1.33, 11.28, 48.59], [4.7, 11.28, 48.76], [4.21, 12.91, 47.96], [2.33, 12.91, 47.72], [5.04, 12.91, 46.2], [1.51, 12.91, 45.98], [2.06, 11.28, 45.16], [4.24, 11.28, 45.09], [1.52, 11.28, 43.07], [4.74, 11.28, 42.99], [4.22, 12.91, 42.12], [2.33, 12.92, 41.96], [5.03, 12.92, 40.42], [1.51, 12.91, 40.27], [2.04, 11.28, 39.4], [4.22, 11.29, 39.31], [1.52, 11.28, 37.29], [4.74, 11.28, 37.21], [4.22, 12.91, 36.34], [2.33, 12.92, 36.18], [5.03, 12.92, 34.65], [1.51, 12.91, 34.49], [2.04, 11.28, 33.62], [4.22, 11.29, 33.54], [1.52, 11.27, 31.52], [4.75, 11.3, 31.44], [4.19, 12.9, 30.56], [2.3, 12.92, 30.44], [4.95, 12.9, 28.77], [1.46, 12.9, 28.73], [1.93, 11.32, 27.85], [4.0, 11.21, 27.86], [1.33, 1.52, 48.59], [4.7, 1.52, 48.76], [4.21, 3.14, 47.96], [2.33, 3.15, 47.72], [5.04, 3.15, 46.2], [1.51, 3.15, 45.98], [2.06, 1.52, 45.16], [4.24, 1.52, 45.09], [1.52, 1.52, 43.07], [4.74, 1.52, 42.99], [4.22, 3.15, 42.12], [2.33, 3.15, 41.96], [5.03, 3.15, 40.42], [1.51, 3.14, 40.27], [2.04, 1.51, 39.4], [4.22, 1.52, 39.31], [1.52, 1.52, 37.29], [4.74, 1.52, 37.21], [4.22, 3.15, 36.34], [2.33, 3.15, 36.18], [5.03, 3.15, 34.65], [1.51, 3.14, 34.49], [2.04, 1.51, 33.62], [4.22, 1.52, 33.54], [1.52, 1.53, 31.52], [4.74, 1.51, 31.43], [4.2, 3.14, 30.6], [2.32, 3.14, 30.38], [5.0, 3.13, 28.88], [1.48, 3.14, 28.62], [1.87, 1.48, 27.81], [3.95, 1.56, 27.91], [1.33, 4.77, 48.59], [4.7, 4.77, 48.76], [4.21, 6.4, 47.96], [2.33, 6.4, 47.72], [5.04, 6.4, 46.2], [1.51, 6.4, 45.98], [2.06, 4.77, 45.16], [4.24, 4.77, 45.09], [1.52, 4.77, 43.07], [4.74, 4.77, 42.99], [4.22, 6.4, 42.12], [2.33, 6.41, 41.96], [5.03, 6.41, 40.42], [1.51, 6.4, 40.27], [2.04, 4.77, 39.4], [4.22, 4.78, 39.31], [1.52, 4.77, 37.29], [4.74, 4.77, 37.21], [4.22, 6.4, 36.34], [2.33, 6.41, 36.18], [5.03, 6.41, 34.65], [1.51, 6.4, 34.49], [2.04, 4.77, 33.62], [4.22, 4.78, 33.54], [1.53, 4.75, 31.53], [4.76, 4.76, 31.46], [4.24, 6.4, 30.65], [2.37, 6.4, 30.51], [5.1, 6.38, 28.94], [1.59, 6.42, 28.8], [2.04, 4.84, 27.89], [4.12, 4.78, 27.98]], "relaxed_positions_A": [[2.77, 1.38, 7.53], [1.64, 5.99, 7.24], [3.36, 3.72, 7.65], [0.71, 2.72, 8.17], [2.7, 5.18, 8.41], [4.09, 6.29, 8.73], [4.14, 1.23, 9.52], [0.01, 2.46, 9.77], [1.88, 4.8, 9.97], [4.62, 3.89, 10.5], [1.32, 1.89, 10.85], [5.4, 6.25, 10.97], [2.7, 3.59, 12.2], [4.13, 1.47, 12.31], [3.48, 5.98, 12.68], [0.78, 5.08, 13.09], [0.0, 0.9, 13.43], [1.27, 2.12, 13.73], [4.13, 3.49, 14.36], [0.0, 4.71, 14.66], [4.63, 0.53, 15.0], [4.63, 6.14, 15.4], [1.27, 4.14, 15.78], [2.7, 2.02, 15.89], [2.7, 5.83, 17.12], [4.13, 3.72, 17.23], [0.78, 1.71, 17.6], [3.48, 0.82, 18.01], [0.0, 3.14, 18.35], [1.27, 4.36, 18.64], [4.13, 5.74, 19.28], [2.7, 0.45, 19.58], [4.63, 2.77, 19.91], [1.93, 1.88, 20.32], [1.26, 6.37, 20.68], [2.69, 4.26, 20.83], [0.1, 1.57, 22.01], [3.94, 5.91, 22.34], [0.79, 3.94, 22.5], [3.75, 3.13, 23.02], [5.26, 5.22, 23.35], [4.19, 0.11, 23.55], [1.72, 1.37, 24.11], [2.98, 2.58, 24.55], [4.73, 5.04, 25.06], [2.12, 3.96, 25.15], [4.21, 1.95, 25.75], [0.59, 12.97, 25.72], [0.06, 7.89, 7.53], [4.34, 12.5, 7.24], [0.66, 10.23, 7.65], [3.41, 9.23, 8.17], [5.41, 11.69, 8.41], [1.38, 12.8, 8.73], [1.44, 7.74, 9.52], [2.71, 8.97, 9.77], [4.58, 11.31, 9.97], [1.92, 10.4, 10.5], [4.02, 8.4, 10.85], [2.7, 12.76, 10.97], [5.41, 10.1, 12.2], [1.43, 7.98, 12.31], [0.78, 12.49, 12.68], [3.48, 11.59, 13.09], [2.7, 7.41, 13.43], [3.98, 8.63, 13.73], [1.43, 10.0, 14.36], [2.7, 11.22, 14.66], [1.93, 7.03, 15.0], [1.93, 12.65, 15.4], [3.98, 10.64, 15.78], [0.0, 8.53, 15.89], [5.41, 12.34, 17.12], [1.43, 10.23, 17.23], [3.48, 8.22, 17.6], [0.78, 7.33, 18.01], [2.7, 9.65, 18.35], [3.98, 10.87, 18.64], [1.43, 12.24, 19.28], [0.0, 6.96, 19.58], [1.93, 9.28, 19.91], [4.63, 8.38, 20.32], [3.98, 12.89, 20.7], [0.02, 10.77, 20.82], [2.56, 8.08, 22.06], [1.5, 12.52, 22.01], [3.5, 10.51, 22.43], [0.44, 9.31, 23.3], [2.84, 12.02, 23.11], [1.04, 6.53, 23.48], [3.25, 8.45, 24.4], [4.82, 9.21, 24.74], [2.07, 11.51, 24.59], [4.66, 10.77, 25.67], [0.02, 8.03, 25.95], [2.03, 6.45, 25.69], [1.34, 8.03, 48.57], [4.71, 8.03, 48.74], [4.23, 9.66, 47.95], [2.35, 9.66, 47.71], [5.06, 9.66, 46.19], [1.53, 9.66, 45.97], [2.07, 8.03, 45.15], [4.26, 8.03, 45.08], [1.53, 8.03, 43.06], [4.76, 8.03, 42.98], [4.23, 9.66, 42.1], [2.35, 9.67, 41.95], [5.05, 9.67, 40.41], [1.53, 9.66, 40.26], [2.05, 8.03, 39.38], [4.24, 8.04, 39.3], [1.53, 8.03, 37.28], [4.76, 8.03, 37.2], [4.23, 9.66, 36.33], [2.35, 9.67, 36.17], [5.05, 9.67, 34.64], [1.53, 9.66, 34.48], [2.05, 8.03, 33.61], [4.24, 8.04, 33.53], [1.56, 8.06, 31.51], [4.78, 8.04, 31.44], [4.24, 9.67, 30.58], [2.36, 9.67, 30.38], [5.07, 9.68, 28.88], [1.55, 9.66, 28.61], [2.15, 7.98, 27.86], [4.25, 8.02, 27.94], [1.34, 11.29, 48.57], [4.71, 11.28, 48.74], [4.23, 12.91, 47.95], [2.35, 12.91, 47.71], [5.06, 12.91, 46.19], [1.53, 12.91, 45.97], [2.07, 11.29, 45.15], [4.26, 11.29, 45.08], [1.53, 11.29, 43.06], [4.76, 11.28, 42.98], [4.23, 12.91, 42.1], [2.35, 12.92, 41.95], [5.05, 12.92, 40.41], [1.53, 12.91, 40.26], [2.05, 11.28, 39.38], [4.24, 11.29, 39.3], [1.53, 11.29, 37.28], [4.76, 11.28, 37.2], [4.23, 12.91, 36.33], [2.35, 12.92, 36.17], [5.05, 12.92, 34.64], [1.53, 12.91, 34.48], [2.05, 11.28, 33.61], [4.24, 11.29, 33.53], [1.54, 11.28, 31.5], [4.76, 11.3, 31.42], [4.2, 12.91, 30.54], [2.32, 12.92, 30.41], [4.96, 12.9, 28.75], [1.48, 12.91, 28.71], [1.94, 11.33, 27.82], [4.01, 11.21, 27.84], [1.34, 1.52, 48.57], [4.71, 1.52, 48.74], [4.23, 3.15, 47.95], [2.35, 3.15, 47.71], [5.06, 3.15, 46.19], [1.53, 3.15, 45.97], [2.07, 1.52, 45.15], [4.26, 1.52, 45.08], [1.53, 1.52, 43.06], [4.76, 1.52, 42.98], [4.23, 3.15, 42.1], [2.35, 3.16, 41.95], [5.05, 3.16, 40.41], [1.53, 3.15, 40.26], [2.05, 1.52, 39.38], [4.24, 1.53, 39.3], [1.53, 1.52, 37.28], [4.76, 1.52, 37.2], [4.23, 3.15, 36.33], [2.35, 3.16, 36.17], [5.05, 3.16, 34.64], [1.53, 3.15, 34.48], [2.05, 1.52, 33.61], [4.24, 1.53, 33.53], [1.53, 1.54, 31.5], [4.75, 1.52, 31.41], [4.21, 3.15, 30.57], [2.34, 3.14, 30.36], [5.02, 3.15, 28.85], [1.5, 3.16, 28.6], [1.88, 1.49, 27.78], [3.97, 1.57, 27.91], [1.34, 4.78, 48.57], [4.71, 4.78, 48.74], [4.23, 6.4, 47.95], [2.35, 6.4, 47.71], [5.06, 6.4, 46.19], [1.53, 6.4, 45.97], [2.07, 4.78, 45.15], [4.26, 4.78, 45.08], [1.53, 4.78, 43.06], [4.76, 4.77, 42.98], [4.23, 6.4, 42.1], [2.35, 6.41, 41.95], [5.05, 6.41, 40.41], [1.53, 6.4, 40.26], [2.05, 4.77, 39.38], [4.24, 4.78, 39.3], [1.53, 4.78, 37.28], [4.76, 4.77, 37.2], [4.23, 6.4, 36.33], [2.35, 6.41, 36.17], [5.05, 6.41, 34.64], [1.53, 6.4, 34.48], [2.05, 4.77, 33.61], [4.24, 4.78, 33.53], [1.55, 4.75, 31.51], [4.77, 4.76, 31.44], [4.26, 6.4, 30.62], [2.39, 6.4, 30.49], [5.12, 6.37, 28.91], [1.61, 6.42, 28.79], [2.07, 4.84, 27.86], [4.17, 4.78, 27.87]], "largest_force_eV_per_A": 0.059}, "notes_on_the_results": {"warnings": ["The joined cell has rearranged, moving an atom of O in SrWO₄ by 1.4 Å, and another search could end elsewhere."]}, "run_times": ["structure search with the learned potential PET-MAD and D3 (224 atoms): 695 s on 16 vCPUs (AMD EPYC).", "r²SCAN+rVV10 potentials and edges of a bulk crystal in our DFT code, 2 runs (8 to 12 atoms): 5 to 6 s each on 16 vCPUs (AMD EPYC).", "HSE06 band edges of a bulk crystal in our DFT code, 2 runs (8 to 12 atoms): 9 to 15 s each on 16 vCPUs (AMD EPYC, Intel Xeon).", "r²SCAN+rVV10 relaxation of a slab in our DFT code, 3 runs (96 to 224 atoms): 107 to 938 s each on 16 vCPUs (AMD EPYC, Intel Xeon).", "r²SCAN+rVV10 single point of a slab in our DFT code, 3 runs (96 to 224 atoms): 75 to 618 s each on 16 vCPUs (AMD EPYC, Intel Xeon)."]}